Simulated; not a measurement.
{"property": "local vibrational modes of a defect", "host": "monoclinic HfO₂", "formula": "HfO2", "defect": "C on a site of O paired with Ta on a site of Hf", "symbol": "C_O–Ta_Hf", "charge": "-1", "space_group_of_the_host": "P2_1/c", "series": ["Local modes of C on a site of O paired with another defect, in monoclinic HfO₂", "Local modes of C_O–Ta_Hf in monoclinic HfO₂, by charge", "Local modes of C_O–Ta_Hf(-1) across hosts"], "method": "Every value is calculated by DFT, and not measured, in the plane-wave PAW program VASP 6.6.1, and is in the meta-GGA r²SCAN unless it's under another method's name. The cell has 96 sites, on the lattice of r²SCAN in our DFT code, with one mean-value k-point, a cutoff of 500 eV and the PAW files C_GW_new, Hf_sv_GW, O_GW_new and Ta_sv_GW. Its charge has a uniform background, and its forces no correction for that. Each run began with a rough one in PBEsol, from neutral atoms, whose mismatch in charge can set off a BRMIX warning there. The form and spin that it starts from were the lowest at this charge in HSE06, in a search of many sites, shapes and spins in our DFT code, on an earlier build, in which this charge is stable for some Fermi levels. That leaves out states whose carrier spreads into the host's bands. Such a search misses a lower form in about 4% of cases. r²SCAN relaxed that start, and moved the light atom (C#1) by ±0.02 Å along three axes. The other force constants began as the perfect supercell's in r²SCAN, with guessed springs for new bonds. Those that a local mode needs were then calculated, by further moves along it, until at least 95% of it lay along calculated moves. That analysis is by our own code. To compare methods, the screened hybrid HSE06 and the GGAs PBEsol and RPBE were each set to relax the defect in that cell, and to move it there along the highest of those modes, up to three (only the highest of a degenerate set), allowing for a small change in their shape. All keep that one lattice. Each method's own would change its values. There is no dispersion term, spin–orbit coupling, temperature or zero-point expansion of the lattice.", "lab_check": "For modes of heavier atoms, r²SCAN passed a check against 45 measured lines in semiconductors, with none in an oxide. It found no mode for one. Its harmonic values of the rest were 2.0% off on average and 9% at worst, and its changes between defects in one host were 8% off, with the right sign in 269 of the 270 that were over 3%. HSE06 was about 2% off, and PBEsol and RPBE 3 to 4% too low. Over both H and heavier atoms, 45 isotope shifts were 4.6% off. Most of the measured lines were read in abstracts, reviews and tables, and no mode in a gap of the host's bands was among them.", "known_error": "In 95 defects in oxides, nitrides and other crystals with wide gaps, a cell of about twice this size changed local modes by 0.5% on average and 2.6% at most, but for one that relaxed otherwise. A 2×2×2 k-mesh changed those of about 120 defects by 0.2% on average and 3% at most. Harder PAW files at 950 eV changed 115 defects' modes by 0.5% on average and 7% at most. Moving every atom changed three defects' by at most 0.2%. A mode near a band's edge can count as local in one cell and not in another, and one can be missed if it's weakly localised, above all in a gap, or if it lies mostly on a displaced neighbour. Under 1,000 cm⁻¹ HSE06's values, which come from its forces, are now and then rough. ", "definitions": "A local mode here lies outside the perfect crystal's phonon bands (over 1% above their top, or in a gap and 2.5% clear of them), and has at least 30% of its kinetic energy on the light atoms and their neighbours. The defect's other atoms may have modes of their own, which are given apart, and only where they were calculated and lie over 2% above the bands. The point group is that of the atoms within about 3 Å of the defect, to 0.05 Å. Modes that it makes degenerate are given as one, at their mean, since the cell's shape and its k-points can split them, and can lower the point group too. Wavenumbers are harmonic unless they're called anharmonic, and are for each element's commonest isotope. Whether a mode shows in infrared absorption or Raman scattering isn't calculated. A light atom's force constants and own wavenumbers are with every other atom held, along its three principal axes, and aren't lines of a spectrum. Its quartiles are those of the wavenumbers among which its kinetic energy along that axis is shared once all atoms move. Inside the host's bands these are rough, since they rest mostly on the perfect crystal's force constants, and are no sharp lines. A small v is a vacancy.", "structure_in_r²SCAN": {"shape": "One C lies on a 4-fold site of O, with 1 Ta at 1.96 Å, 3 Hf at 2.17 to 2.21 Å and 4 O at 2.62 to 2.73 Å. One Ta lies on a 7-fold site of Hf, with 1 C at 1.96 Å and 6 O at 2.02 to 2.27 Å. Those two atoms are 1.96 Å apart.", "point_group": "C1", "atoms_Å": {"C#1": "0.000 0.000 0.000", "Ta#2": "0.539 1.347 1.317", "Hf#3": "-1.589 -1.148 0.933", "Hf#4": "0.974 -1.583 -1.198", "Hf#5": "-1.162 0.953 -1.624", "O#6": "-0.583 2.545 -0.255", "O#7": "-2.434 -0.522 -0.947", "O#8": "-0.480 -0.120 2.626"}, "largest_force_left_eV/Å": 0.01}, "electrons_in_r²SCAN": {"net_spin_μB": 0, "least_gap_within_one_spin_at_the_k_point_eV": 3.25, "energies_of_other_net_spins_above_it_unrelaxed_eV": {"2 μB": 3.01}}, "top_of_the_host's_phonon_bands_in_r²SCAN": "820 cm⁻¹, from the force constants of a perfect cell of 144 sites. Those lack the long-range field of the longest longitudinal optical waves, which may lie higher, or in a gap. Without that field a gap among the optical bands can also close, and a mode in it then isn't listed.", "local_modes": [{"r²SCAN_wavenumber_cm⁻¹": 917, "degeneracy": 1, "lies": "12% above the host's phonon bands", "motion": "It mainly stretches Ta#2–C#1.", "shares_of_its_kinetic_energy": {"C#1": 0.84}, "moves_for_a_longest_of_1": {"C#1": "-0.20 -0.70 -0.69", "O#6": "-0.03 0.06 -0.06", "O#7": "0.11 0.04 0.01", "O#8": "-0.03 -0.06 0.07"}, "changes_of_bonds_with_those_moves": {"C#1–Ta#2": 1.03, "C#1–Hf#3": -0.22, "C#1–Hf#4": -0.79, "C#1–Hf#5": -0.31, "C#1–O#6": 0.64, "C#1–O#7": -0.67, "C#1–O#8": 0.69}, "isotopes_in_r²SCAN": [{"change": "¹³C in place of ¹²C at C#1", "wavenumber_cm⁻¹": 888, "shift_cm⁻¹": -29.8}], "by_method_cm⁻¹": {"r²SCAN": 917, "HSE06": 924, "PBEsol": 890, "RPBE": 911}, "methods'_range_as_%_of_their_mean": 3.8}], "light_atoms_in_r²SCAN": [{"atom": "C#1", "neighbours_Å": {"Ta#2": 1.959, "Hf#3": 2.171, "Hf#4": 2.211, "Hf#5": 2.212, "O#6": 2.624, "O#7": 2.663, "O#8": 2.673}, "principal_axes": [{"axis": "0.18 0.70 0.69", "force_constant_eV/Å²": 33.2, "own_wavenumber_cm⁻¹": 867, "quartiles_cm⁻¹": [920, 920, 920]}, {"axis": "0.36 0.60 -0.71", "force_constant_eV/Å²": 18.1, "own_wavenumber_cm⁻¹": 641, "quartiles_cm⁻¹": [610, 670, 700]}, {"axis": "0.91 -0.38 0.14", "force_constant_eV/Å²": 15.9, "own_wavenumber_cm⁻¹": 601, "quartiles_cm⁻¹": [520, 600, 670]}]}], "bonds_by_method_Å": {"C#1–Ta#2": {"r²SCAN": 1.959, "HSE06": 1.952, "PBEsol": 1.97, "RPBE": 1.964}}, "host_crystal": {"primitive_cell_Å": ["5.1136 0.0000 -0.0068", "0.0000 5.1816 0.0000", "-0.8647 0.0000 5.2237"], "supercell_matrices": {"96 sites": [[0, 0, -2], [2, 0, 1], [-1, -2, 0]]}}, "run_times": ["r²SCAN relaxation, force constants and local modes, in VASP, in the small cell (96 atoms): 2,413 s on 16 vCPUs (AMD EPYC).", "HSE06 relaxation and displacements, in VASP, in the small cell (96 atoms): 3,013 s on 32 vCPUs (AMD EPYC).", "PBEsol relaxation and displacements, in VASP, in the small cell (96 atoms): 441 s on 16 vCPUs (AMD EPYC).", "RPBE relaxation and displacements, in VASP, in the small cell (96 atoms): 843 s on 16 vCPUs (AMD EPYC).", "r²SCAN single point at another spin, in VASP, in the small cell (96 atoms): 168 s on 32 vCPUs (AMD EPYC)."]}